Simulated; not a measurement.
{"formula": "Cm2CF2", "space_group": "P-3m1", "property": "Bader charges", "method": {"name": "r²SCAN, with Bader's analysis of the density", "program": "our DFT code", "known_error": "In our tests on over 100 crystals, our DFT code's and VASP's mean charges of an element differed by 0.01 e in the median, and by about 0.3 e at most, in perchlorates, where our DFT code's match a calculation with all the electrons."}, "notes": ["A Bader charge is not an oxidation state: in a salt it's usually smaller, and in an alloy it also counts how the atoms share the space.", "Our own script averages the atoms' charges, and gives any maximum of the density on a bond between two like atoms of a non-metal or metalloid to those atoms.", "The values leave out spin–orbit coupling.", "The remaining notes are on the crystal's structure and ground state.", "Nearly all the compounds of Cm from which the hull is built are copies of like elements' compounds, so a missing competing phase is likelier than usual.", "The gap in r²SCAN is typically 20 to 30% too narrow, by our tests.", "With spin–orbit coupling a gap in r²SCAN is usually too narrow, so it needn't be nearer the real one than the gap without.", "r²SCAN can choose the wrong magnetic order, or give one to a crystal that really has none."], "structure": {"cell": {"a": 3.788, "c": 6.557}, "sites": [["Cm", "2d", "1/3", "2/3", 0.2129], ["C", "1a", 0, 0, 0], ["F", "2d", "1/3", "2/3", 0.6116]], "relaxed_in": "r²SCAN", "starting_structure": "a guess, made by putting other elements into another crystal's structure, with its cell estimated from like compounds, by learned potentials and a fit to DFT's volumes"}, "values": {"mean_charges_e": {"Cm": 1.85, "C": -2.04, "F": -0.83}, "mean_basin_volumes_Å3": {"Cm": 18.6, "C": 18.5, "F": 12.9}}, "ground_state": {"method": "r²SCAN", "program": "our DFT code", "energy_above_hull_meV_per_atom": 0, "magnetic_order": "antiferromagnetic"}, "run_times": {"this_property": ["Our DFT code, r²SCAN single point with Bader charges (10 atoms, 288 k-points, spin-polarised): 32 s on 16 vCPUs (Intel Xeon)."]}}